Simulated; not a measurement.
{"series": "Reactions with Al(C2H5)3 in the gas: exchange of ligands, by its Al–C2H5, at a precursor's Br", "what_changes": "the precursor, which may be a fragment of one or the product of its earlier exchanges, and may never have been made", "about": "These values are gathered from the members' own records, and the series may have further members that aren't given here. A pair of members is compared in the methods that have both. The methods disagree on it if two put it in opposite orders, each by more than any stated margin, and it's otherwise too close to tell if one is within that margin. Signs are counted likewise. A percentage is null where the mean size is within the margin. Agreement between methods doesn't show that they're right.", "quantities": [{"quantity": "the reaction's enthalpy at 298 K, in kJ/mol", "methods_and_checks": ["Single points in def2-TZVPD in PySCF, on ωB97X-D3(BJ) structures (or in a few cases ωB97X-V's) that the learned potential OrbMol-v2 proposed, with harmonic thermal terms. Each is one reaction of free molecules in the gas, which was listed by rule, and the pair may react faster in another way. Against measurements on small molecules, ωB97M-V missed three of our five marks. Its reaction enthalpies are off by 7 kJ/mol on average (8%) in 27 cases with no transition metal, which passed, and by 20 (24%) in 14 with one, which missed. Its 16 rates of abstraction are off threefold on average, which passed. Its 12 other rates are off twentyfold, and their changes between like cases by 106%, which missed. The worst are its only two of transition metals: Ti(NMe2)4 with NH3 is ten million times too slow, for no known reason, and Fe(CO)4 with H2, which changes spin, 20,000 times too fast. Its 20 activation energies are off by 7 kJ/mol (42%), which missed. In that order CCSD(T), which lacks that Ti case, is off by 6%, 16%, elevenfold, eightfold and 21%. Four more cases have no calculated rate. Nearly all the rates are of silanes and germanes, and none is of Mo, W, Ru, Rh or Ir, nor of an exchange between centres, a silylation, an addition to an oxo or a transfer of O."], "members": [{"member": "BBr3 + Al(C2H5)3 → BBr2CH2CH3 + Al(C2H5)2Br", "note": "Its own record has doubts.", "ωB97M-V": -139.7, "PW6B95-D3(BJ)": -137.7, "PBE0-D3(BJ)": -137.6, "r²SCAN-D4": -137.5}, {"member": "MoBr4 + Al(C2H5)3 → Mo(C2H5)Br3 + Al(C2H5)2Br (MoBr4 as a triplet) (Mo(C2H5)Br3 as a triplet)", "note": "Its own record has doubts.", "ωB97M-V": -72.6, "PW6B95-D3(BJ)": -64.4, "PBE0-D3(BJ)": -68.4, "r²SCAN-D4": -65.9}, {"member": "MoO2Br2 + Al(C2H5)3 → MoO2(C2H5)Br + Al(C2H5)2Br", "note": "Its own record has doubts.", "ωB97M-V": -64.9, "PW6B95-D3(BJ)": -59.8, "PBE0-D3(BJ)": -61.1, "r²SCAN-D4": -57.1}, {"member": "NbBr5 + Al(C2H5)3 → Nb(C2H5)Br4 + Al(C2H5)2Br", "note": "Its own record has doubts.", "ωB97M-V": -75.9, "PW6B95-D3(BJ)": -64.9, "PBE0-D3(BJ)": -65.7, "r²SCAN-D4": -61.3}, {"member": "ScBr3 + Al(C2H5)3 → Sc(C2H5)Br2 + Al(C2H5)2Br", "note": "Its own record has doubts.", "ωB97M-V": 16.0, "PW6B95-D3(BJ)": 18.4, "PBE0-D3(BJ)": 18.0, "r²SCAN-D4": 17.8}, {"member": "SiBr4 + Al(C2H5)3 → SiBr3CH2CH3 + Al(C2H5)2Br", "ωB97M-V": -125.1, "PW6B95-D3(BJ)": -123.5, "PBE0-D3(BJ)": -124.9, "r²SCAN-D4": -124.8}, {"member": "TaBr5 + Al(C2H5)3 → Ta(C2H5)Br4 + Al(C2H5)2Br", "note": "Its own record has doubts.", "ωB97M-V": -62.3, "PW6B95-D3(BJ)": -54.0, "PBE0-D3(BJ)": -55.4, "r²SCAN-D4": -53.4}, {"member": "TiBr4 + Al(C2H5)3 → Ti(C2H5)Br3 + Al(C2H5)2Br", "note": "Its own record has doubts.", "ωB97M-V": -39.7, "PW6B95-D3(BJ)": -29.1, "PBE0-D3(BJ)": -29.6, "r²SCAN-D4": -22.4}, {"member": "WBr5 + Al(C2H5)3 → W(C2H5)Br4 + Al(C2H5)2Br", "note": "Its own record has doubts.", "ωB97M-V": -100.9, "PW6B95-D3(BJ)": -92.2, "PBE0-D3(BJ)": -92.6, "r²SCAN-D4": -87.5}], "agreement": {"margin": 4.0, "all methods": {"on_each_member's_sign": {"agree": 9, "disagree": 0}, "on_each_pair's_order": {"agree": 34, "disagree": 0, "too_close_to_tell": 2}}, "PW6B95-D3(BJ) against ωB97M-V": {"on_each_member's_sign": {"agree": 9, "disagree": 0}, "on_each_pair's_order": {"agree": 34, "disagree": 0, "too_close_to_tell": 2}, "mean_difference": 6.43, "mean_absolute_difference_as_percent_of_the_mean_size": 8.3, "mean_absolute_difference_in_changes_between_members_as_percent_of_their_mean_size": 8.2}, "PBE0-D3(BJ) against ωB97M-V": {"on_each_member's_sign": {"agree": 9, "disagree": 0}, "on_each_pair's_order": {"agree": 34, "disagree": 0, "too_close_to_tell": 2}, "mean_difference": 5.31, "mean_absolute_difference_as_percent_of_the_mean_size": 6.9, "mean_absolute_difference_in_changes_between_members_as_percent_of_their_mean_size": 8.3}, "r²SCAN-D4 against ωB97M-V": {"on_each_member's_sign": {"agree": 9, "disagree": 0}, "on_each_pair's_order": {"agree": 34, "disagree": 0, "too_close_to_tell": 2}, "mean_difference": 8.11, "mean_absolute_difference_as_percent_of_the_mean_size": 10.5, "mean_absolute_difference_in_changes_between_members_as_percent_of_their_mean_size": 13.5}}}, {"quantity": "the enthalpy of the fastest path's highest saddle over the free reactants at 298 K, in kJ/mol", "methods_and_checks": ["Single points in def2-TZVPD in PySCF, on ωB97X-D3(BJ) structures (or in a few cases ωB97X-V's) that the learned potential OrbMol-v2 proposed, with harmonic thermal terms. Each is one reaction of free molecules in the gas, which was listed by rule, and the pair may react faster in another way. Against measurements on small molecules, ωB97M-V missed three of our five marks. Its reaction enthalpies are off by 7 kJ/mol on average (8%) in 27 cases with no transition metal, which passed, and by 20 (24%) in 14 with one, which missed. Its 16 rates of abstraction are off threefold on average, which passed. Its 12 other rates are off twentyfold, and their changes between like cases by 106%, which missed. The worst are its only two of transition metals: Ti(NMe2)4 with NH3 is ten million times too slow, for no known reason, and Fe(CO)4 with H2, which changes spin, 20,000 times too fast. Its 20 activation energies are off by 7 kJ/mol (42%), which missed. In that order CCSD(T), which lacks that Ti case, is off by 6%, 16%, elevenfold, eightfold and 21%. Four more cases have no calculated rate. Nearly all the rates are of silanes and germanes, and none is of Mo, W, Ru, Rh or Ir, nor of an exchange between centres, a silylation, an addition to an oxo or a transfer of O."], "members": [{"member": "BBr3 + Al(C2H5)3 → BBr2CH2CH3 + Al(C2H5)2Br", "note": "Its own record has doubts.", "ωB97M-V": -5.1, "PW6B95-D3(BJ)": -10.6, "PBE0-D3(BJ)": -9.6, "r²SCAN-D4": -5.9}, {"member": "MoO2Br2 + Al(C2H5)3 → MoO2(C2H5)Br + Al(C2H5)2Br", "note": "Its own record has doubts.", "ωB97M-V": -37.3, "PW6B95-D3(BJ)": -51.7, "PBE0-D3(BJ)": -45.8, "r²SCAN-D4": -50.9}, {"member": "NbBr5 + Al(C2H5)3 → Nb(C2H5)Br4 + Al(C2H5)2Br", "note": "Its own record has doubts.", "ωB97M-V": -75.6, "PW6B95-D3(BJ)": -79.9, "PBE0-D3(BJ)": -67.2, "r²SCAN-D4": -51.4}, {"member": "SiBr4 + Al(C2H5)3 → SiBr3CH2CH3 + Al(C2H5)2Br", "ωB97M-V": 71.7, "PW6B95-D3(BJ)": 59.4, "PBE0-D3(BJ)": 62.5, "r²SCAN-D4": 71.6}, {"member": "TiBr4 + Al(C2H5)3 → Ti(C2H5)Br3 + Al(C2H5)2Br", "note": "Its own record has doubts.", "ωB97M-V": -17.7, "PW6B95-D3(BJ)": -29.7, "PBE0-D3(BJ)": -22.8, "r²SCAN-D4": -7.1}], "agreement": {"margin": 4.0, "all methods": {"on_each_member's_sign": {"agree": 5, "disagree": 0}, "on_each_pair's_order": {"agree": 8, "disagree": 0, "too_close_to_tell": 2}}, "PW6B95-D3(BJ) against ωB97M-V": {"on_each_member's_sign": {"agree": 5, "disagree": 0}, "on_each_pair's_order": {"agree": 10, "disagree": 0}, "mean_difference": -9.7, "mean_absolute_difference_as_percent_of_the_mean_size": 23.4, "mean_absolute_difference_in_changes_between_members_as_percent_of_their_mean_size": 8.3}, "PBE0-D3(BJ) against ωB97M-V": {"on_each_member's_sign": {"agree": 5, "disagree": 0}, "on_each_pair's_order": {"agree": 10, "disagree": 0}, "mean_difference": -3.78, "mean_absolute_difference_as_percent_of_the_mean_size": 17.2, "mean_absolute_difference_in_changes_between_members_as_percent_of_their_mean_size": 12.0}, "r²SCAN-D4 against ωB97M-V": {"on_each_member's_sign": {"agree": 5, "disagree": 0}, "on_each_pair's_order": {"agree": 8, "disagree": 0, "too_close_to_tell": 2}, "mean_difference": 4.06, "mean_absolute_difference_as_percent_of_the_mean_size": 23.8, "mean_absolute_difference_in_changes_between_members_as_percent_of_their_mean_size": 26.6}}}]}